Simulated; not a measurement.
{"series": "O replaced by 2 X (0.7 per nm², or 1/16 for each (1×1) cell of the unreconstructed face), on bare MgO(100)", "what_changes": "the halogen X", "about": "These values are gathered from the members' own records, and the series may have further members that aren't given here. A pair of members is compared in the methods that have both. The methods disagree on it if two put it in opposite orders, each by more than any stated margin, and it's otherwise too close to tell if one is within that margin. Signs are counted likewise. A percentage is null where the mean size is within the margin. Agreement between methods doesn't show that they're right.", "quantities": [{"quantity": "the mean energy of O(surface) + 2 HX(g) → 2 X(surface) + H₂O(g), in eV", "methods_and_checks": ["r²SCAN+rVV10, on the lowest structures that a search on learned potentials and DFT's relaxations found. A mean or a change counts from the starting surface. RPBE, rev-vdW-DF2 and HSE06 are single points on the r²SCAN+rVV10 structures and lattice, and of those only rev-vdW-DF2 has dispersion. The cell keeps the untreated lattice, so a modified layer can be strained. Energies have no zero-point, thermal or spin–orbit terms, and none is a barrier. These values haven't been checked against measurements."], "members": [{"member": "F", "note": "The added atoms lie on the surface, and break none of its back bonds.", "r²SCAN+rVV10": -1.49, "RPBE": -1.15, "rev-vdW-DF2": -1.33, "HSE06": -1.31}, {"member": "Cl", "note": "The added atoms lie on the surface, and break none of its back bonds.", "r²SCAN+rVV10": -0.89, "RPBE": -0.43, "rev-vdW-DF2": -0.67, "HSE06": -0.77}, {"member": "Br", "note": "The added atoms lie on the surface, and break none of its back bonds.", "r²SCAN+rVV10": -0.97, "RPBE": -0.46, "rev-vdW-DF2": -0.71, "HSE06": -0.84}], "agreement": {"margin": 0.03, "all methods": {"on_each_member's_sign": {"agree": 3, "disagree": 0}, "on_each_pair's_order": {"agree": 2, "disagree": 0, "too_close_to_tell": 1}}, "RPBE against r²SCAN+rVV10": {"on_each_member's_sign": {"agree": 3, "disagree": 0}, "on_each_pair's_order": {"agree": 2, "disagree": 0, "too_close_to_tell": 1}, "mean_difference": 0.437, "mean_absolute_difference_as_percent_of_the_mean_size": 39.1, "mean_absolute_difference_in_changes_between_members_as_percent_of_their_mean_size": 28.3}, "rev-vdW-DF2 against r²SCAN+rVV10": {"on_each_member's_sign": {"agree": 3, "disagree": 0}, "on_each_pair's_order": {"agree": 3, "disagree": 0}, "mean_difference": 0.213, "mean_absolute_difference_as_percent_of_the_mean_size": 19.1, "mean_absolute_difference_in_changes_between_members_as_percent_of_their_mean_size": 16.7}, "HSE06 against r²SCAN+rVV10": {"on_each_member's_sign": {"agree": 3, "disagree": 0}, "on_each_pair's_order": {"agree": 3, "disagree": 0}, "mean_difference": 0.143, "mean_absolute_difference_as_percent_of_the_mean_size": 12.8, "mean_absolute_difference_in_changes_between_members_as_percent_of_their_mean_size": 10.0}}}, {"quantity": "the rise of the vacuum level over the slab's inside, in eV", "methods_and_checks": ["r²SCAN+rVV10, on the lowest structures that a search on learned potentials and DFT's relaxations found. A mean or a change counts from the starting surface. RPBE, rev-vdW-DF2 and HSE06 are single points on the r²SCAN+rVV10 structures and lattice, and of those only rev-vdW-DF2 has dispersion. The cell keeps the untreated lattice, so a modified layer can be strained. Energies have no zero-point, thermal or spin–orbit terms, and none is a barrier. These values haven't been checked against measurements."], "members": [{"member": "F", "r²SCAN+rVV10": 0.41, "RPBE": 0.4, "rev-vdW-DF2": 0.4, "HSE06": 0.43}, {"member": "Cl", "r²SCAN+rVV10": 1.07, "RPBE": 1.06, "rev-vdW-DF2": 1.03, "HSE06": 1.11}, {"member": "Br", "r²SCAN+rVV10": 1.27, "RPBE": 1.25, "rev-vdW-DF2": 1.21, "HSE06": 1.31}], "agreement": {"margin": 0.03, "all methods": {"on_each_member's_sign": {"agree": 3, "disagree": 0}, "on_each_pair's_order": {"agree": 3, "disagree": 0}}, "RPBE against r²SCAN+rVV10": {"on_each_member's_sign": {"agree": 3, "disagree": 0}, "on_each_pair's_order": {"agree": 3, "disagree": 0}, "mean_difference": -0.0133, "mean_absolute_difference_as_percent_of_the_mean_size": 1.5, "mean_absolute_difference_in_changes_between_members_as_percent_of_their_mean_size": 1.2}, "rev-vdW-DF2 against r²SCAN+rVV10": {"on_each_member's_sign": {"agree": 3, "disagree": 0}, "on_each_pair's_order": {"agree": 3, "disagree": 0}, "mean_difference": -0.0367, "mean_absolute_difference_as_percent_of_the_mean_size": 4.0, "mean_absolute_difference_in_changes_between_members_as_percent_of_their_mean_size": 5.8}, "HSE06 against r²SCAN+rVV10": {"on_each_member's_sign": {"agree": 3, "disagree": 0}, "on_each_pair's_order": {"agree": 3, "disagree": 0}, "mean_difference": 0.0333, "mean_absolute_difference_as_percent_of_the_mean_size": 3.6, "mean_absolute_difference_in_changes_between_members_as_percent_of_their_mean_size": 2.3}}}, {"quantity": "the energy to take off MgX₂(g), in eV", "methods_and_checks": ["r²SCAN+rVV10. Each value is one local removal from the lowest structure that a search found, with ligands from within 5 Å. What stays behind was only relaxed, so a value is an upper bound, and can jump by several eV between members with the atom that was within reach and how well its hole heals. All the methods share those structures, so their agreement doesn't make such a jump a trend in etching. None has been checked against a measurement. RPBE, rev-vdW-DF2 and HSE06 are single points on the r²SCAN+rVV10 structures and lattice, and of those only rev-vdW-DF2 has dispersion. The cell keeps the untreated lattice, so a modified layer can be strained. Energies have no zero-point, thermal or spin–orbit terms, and none is a barrier."], "members": [{"member": "F", "note": "Bonds cut: 4 Mg–O and 5 Mg–F. It had 2 of its 2 ligands already.", "r²SCAN+rVV10": 6.91, "RPBE": 5.25, "rev-vdW-DF2": 6.19, "HSE06": 6.15}, {"member": "Cl", "note": "Bonds cut: 3 Mg–O and 4 Mg–Cl. It had 2 of its 2 ligands already.", "r²SCAN+rVV10": 5.88, "RPBE": 4.18, "rev-vdW-DF2": 5.26, "HSE06": 5.12}, {"member": "Br", "note": "Bonds cut: 4 Mg–O and 4 Mg–Br. It had 2 of its 2 ligands already.", "r²SCAN+rVV10": 5.78, "RPBE": 4.04, "rev-vdW-DF2": 5.14, "HSE06": 4.98}], "agreement": {"margin": 0.03, "all methods": {"on_each_member's_sign": {"agree": 3, "disagree": 0}, "on_each_pair's_order": {"agree": 3, "disagree": 0}}, "RPBE against r²SCAN+rVV10": {"on_each_member's_sign": {"agree": 3, "disagree": 0}, "on_each_pair's_order": {"agree": 3, "disagree": 0}, "mean_difference": -1.7, "mean_absolute_difference_as_percent_of_the_mean_size": 27.5, "mean_absolute_difference_in_changes_between_members_as_percent_of_their_mean_size": 7.1}, "rev-vdW-DF2 against r²SCAN+rVV10": {"on_each_member's_sign": {"agree": 3, "disagree": 0}, "on_each_pair's_order": {"agree": 3, "disagree": 0}, "mean_difference": -0.66, "mean_absolute_difference_as_percent_of_the_mean_size": 10.7, "mean_absolute_difference_in_changes_between_members_as_percent_of_their_mean_size": 8.8}, "HSE06 against r²SCAN+rVV10": {"on_each_member's_sign": {"agree": 3, "disagree": 0}, "on_each_pair's_order": {"agree": 3, "disagree": 0}, "mean_difference": -0.773, "mean_absolute_difference_as_percent_of_the_mean_size": 12.5, "mean_absolute_difference_in_changes_between_members_as_percent_of_their_mean_size": 3.5}}}]}